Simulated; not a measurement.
{"material": "P-4m2 InGaAs₂(112) [zincblende (110)] on I-42d AgAlS₂(101)", "family": "junctions of semiconductors and insulators", "design": {"substrate": "AgAlS2", "film": "InGaAs2", "fit": 1}, "method": "One abrupt interface between two stoichiometric slabs in vacuum, at 0 K, with the film strained to the substrate. Indices are on the axes of each space group's standard setting. Each crystal was relaxed beforehand in r²SCAN+rVV10 in VASP. The learned potential PET-MAD ranked its faces and endings, and with D3 chose the arrangement, and but for magnetic metals and some other magnets set the film's thinning and inner displacements and each slab's far face, which DFT holds as they are. r²SCAN+rVV10 in our DFT code (PAW, 480 eV, dipole correction) relaxed up to 6 Å on each side of the interface, and the same atoms of each slab alone, for up to three pairs of endings. The values are those of the pair with the highest work of separation less the cost of its two cuts, which is the potential's less what the bare slabs gain in DFT. Band edges are those of the unstrained bulk crystals in HSE06, plus any spin–orbit shift from r²SCAN in VASP, lined up by the atoms' potentials in each slab's middle, and followed to the interface along any field there.", "check_against_measurements": {"summary": "The valence offsets were compared with published measurements on 103 pairs, whatever face was measured, and the conduction offsets on 40, many of them derived from measured gaps. They were 0.91 and 0.93 eV off (root mean square). Half of the valence offsets were within 0.38 eV, but 19 missed by over 1 eV, and the worst by 3.9 eV. Sorted afterwards, those with a face that is said to be made neutral by a partly filled plane, or with a warning of a field, did no better than predicting no change, and those with a gap of over 6 eV were about 1.2 eV off. The work and the dipole are unchecked. About a fifth of the library was added after this comparison: most of its magnets, ordered alloys and semimetals, every crystal of over 24 atoms, and those with Pr, Nd or a noble gas.", "properties": {"valence offset": {"bar": "missed, with a mean error in a change of 0.92 eV, against a bar of 0.35 and 1.76 for predicting no change", "least_change_taken_as_resolved": "0.95 eV"}, "conduction offset": {"bar": "missed, with a mean error in a change of 0.70 eV, against a bar of 0.35 and 1.42 for predicting no change", "least_change_taken_as_resolved": "0.95 eV"}}}, "known_limit": "Our DFT code often warns that a k-mesh, which is shifted off Γ, lacks the crystal's symmetry. For 107 bulk crystals with that warning, the HSE06 gaps were within 0.1 eV of VASP's. Its effect on the slabs is untested.", "warnings": ["InGaAs₂ is a small ordered cell, which stands for a crystal whose mixed atoms are usually disordered. Its gap and band edges may differ from a random one's by a few tenths of an eV.", "Nothing tests how far the two crystals would react in time, or whether this interface could be grown. Other faces, endings or oxygen contents can give very different values."], "substrate": {"formula": "AgAlS2", "space_group": "I-42d", "lattice_lengths_A": [5.707, 5.707, 10.278], "face": "(101)", "cells_in_the_ending": 1, "outer_planes_before_relaxing": "Ag, S at 0.6 Å, Ag at 1.2 Å, S at 2.1 Å", "on_the_relaxed_bare_face": "each element's outermost atom lies at a depth of 0.0 Å for S, 0.4 Å for Ag and 2.0 Å for Al", "hse06_gap_eV": 3.19, "r2scan_rvv10_gap_without_spin_orbit_coupling_eV": 2.51, "spin_orbit_coupling_included": true, "bare_ionisation_energy_eV": 6.63, "bare_electron_affinity_eV": 3.44}, "film": {"formula": "InGaAs2", "space_group": "P-4m2", "lattice_lengths_A": [4.129, 4.129, 5.929], "face": "(112)", "cells_in_the_ending": 1, "outer_planes_before_relaxing": "InGaAs₂, InGaAs₂ at 2.2 Å", "on_the_relaxed_bare_face": "each element's outermost atom lies at a depth of 0.0 Å for As, 0.7 Å for In and 0.8 Å for Ga", "note": "The lattice lengths are the unstrained crystal's, and the bare levels the strained film's.", "hse06_gap_eV": 0.56, "r2scan_rvv10_gap_without_spin_orbit_coupling_eV": 0.33, "spin_orbit_coupling_included": true, "bare_ionisation_energy_eV": 5.08, "bare_electron_affinity_eV": 4.52}, "fit": "2 cells of InGaAs₂(112) on 3 of AgAlS₂(101), with [20-1] along [1-3-1], in 100.6 Å² and 184 atoms; the film is strained by +2.9% and +0.7% in the plane and −0.8% along its normal", "values": {"valence_offset_eV": 1.13, "conduction_offset_eV": -1.5, "work_of_separation_J_per_m2": 0.81, "shortest_distance_across_A": 2.36, "interface_dipole_eV": -0.43, "alignment": "straddling (type I), with the lower conduction edge in InGaAs₂ and the higher valence edge in InGaAs₂"}, "standard_errors": {}, "definitions": {"valence_offset_eV": "The film's valence edge less the substrate's.", "conduction_offset_eV": "The film's conduction edge less the substrate's.", "work_of_separation_J_per_m2": "The energy to part the interface into two relaxed slabs, with the film still strained.", "shortest_distance_across_A": "The shortest distance between an atom of the substrate and one of the film.", "interface_dipole_eV": "How far joining raises the film's levels against the substrate's, from where a common vacuum level puts them."}, "search": ["the learned potential PET-MAD, with D3's dispersion, relaxed 64 placings of 2 pairs of endings, and has a work of separation of 0.79 J/m² for this one", "AgAlS₂ ends, before relaxing and in one cell of its face, in Ag, S at 0.6 Å, Ag at 1.2 Å, S at 2.1 Å", "InGaAs₂ ends, before relaxing and in one cell of its face, in InGaAs₂, InGaAs₂ at 2.2 Å", "InGaAs₂'s indices are on its ordered cell's axes, and its (112) is the (110) face of its parent zincblende"], "other_endings": ["in the same DFT with AgAlS₂ ending in S, Al at 0.4 Å, S at 1.0 Å, Al at 1.7 Å, which ranks 0.03 J/m² behind: valence offset +1.23 eV, conduction offset −1.41 eV, dipole −0.67 eV and work of separation 0.77 J/m², with a bare ionisation energy of 6.98 eV for AgAlS₂ and As–Al nearest across (its joined cell's furthest atom, of S, moved 0.50 Å)"], "bonding": "shortest distance across 2.36 Å (Ga–S, the film's atom first); contacts within 1.17 times their covalent radii and 0.7 Å of both atoms' shortest: Ga–S 1.0 per nm² at 2.36 Å, As–Ag 7.0 per nm² at 2.48–2.91 Å, In–S 2.0 per nm² at 2.58–2.61 Å, In–Ag 2.0 per nm² at 3.00–3.05 Å, Ga–Ag 1.0 per nm² at 3.06 Å", "structure": {"cell_A": [[8.561, 5.878, 0.0], [-8.561, 5.878, 0.0], [0.0, 0.0, 56.0]], "symbols": "S Al S Al S Ag S Ag S Al S Al S Ag S Ag S Al S Al S Ag S Ag S Al S Al S Ag S Ag S Al S Al S Ag S Ag S Al S Al S Ag S Ag S Al S Al S Ag S Ag S Al S Al S Ag S Ag S Al S Al S Ag S Ag S Al S Al S Ag S Ag S Al S Al S Ag S Ag S Al S Al S Ag S Ag As In Ga As As In Ga As As In Ga As As In Ga As As In Ga As As In Ga As As In Ga As As In Ga As As In Ga As As In Ga As As In Ga As As In Ga As As In Ga As As In Ga As As In Ga As As In Ga As As In Ga As As In Ga As As In Ga As As In Ga As As In Ga As As In Ga As", "substrate_atoms": 96, "positions_from_the_learned_potential_A": [[1.36, 6.23, 7.3], [0.36, 7.85, 8.31], [1.23, 9.85, 8.1], [-0.02, 11.55, 8.85], [-1.54, 7.48, 9.37], [2.72, 9.46, 10.11], [-4.02, 5.25, 10.78], [0.01, 7.07, 11.36], [1.43, 9.01, 12.24], [0.0, 10.71, 12.65], [-1.68, 6.64, 13.27], [2.85, 8.46, 13.9], [-4.28, 4.28, 14.3], [-0.0, 6.21, 15.14], [1.68, 8.03, 15.77], [0.0, 9.85, 16.39], [-1.43, 5.91, 17.23], [2.85, 7.6, 17.64], [-4.53, 3.54, 18.26], [-5.71, 5.35, 18.89], [1.43, 7.05, 19.29], [0.0, 8.99, 20.13], [-6.88, 4.92, 20.76], [2.9, 6.78, 21.34], [-1.47, 8.6, 22.19], [-5.74, 4.49, 22.65], [1.22, 6.28, 23.18], [0.0, 8.08, 23.83], [1.32, 9.85, 24.24], [-3.01, 5.73, 25.52], [-1.04, 7.6, 25.73], [-5.32, 3.89, 25.98], [-4.35, 6.23, 7.3], [-5.34, 7.85, 8.31], [4.09, 3.97, 8.1], [2.83, 5.67, 8.85], [1.32, 1.6, 9.37], [-2.99, 9.46, 10.11], [7.4, 5.25, 10.78], [-5.7, 7.07, 11.36], [4.28, 3.14, 12.24], [2.85, 4.83, 12.65], [-7.39, 6.64, 13.27], [-2.85, 8.46, 13.9], [-1.43, 10.15, 14.3], [-5.71, 6.21, 15.14], [-4.03, 8.03, 15.77], [2.85, 3.97, 16.39], [-7.13, 5.91, 17.23], [-2.85, 7.6, 17.64], [-1.68, 9.42, 18.26], [5.71, 5.35, 18.89], [-4.28, 7.05, 19.29], [2.85, 3.11, 20.13], [4.53, 4.92, 20.76], [-2.99, 6.65, 21.48], [1.46, 2.76, 22.19], [5.67, 4.41, 22.63], [-4.55, 6.25, 23.49], [2.73, 2.18, 23.98], [4.26, 3.84, 24.31], [8.24, 5.75, 25.26], [1.2, 1.98, 25.61], [-2.38, 9.67, 25.96], [7.07, 6.23, 7.3], [-2.49, 1.97, 8.31], [-1.62, 3.97, 8.1], [-2.88, 5.67, 8.85], [4.17, 7.48, 9.37], [-0.14, 3.59, 10.11], [1.69, 5.25, 10.78], [5.71, 7.07, 11.36], [-1.43, 3.14, 12.24], [-2.85, 4.83, 12.65], [4.03, 6.64, 13.27], [0.0, 2.58, 13.9], [1.43, 4.28, 14.3], [5.71, 6.21, 15.14], [-1.18, 2.15, 15.77], [-2.85, 3.97, 16.39], [4.28, 5.91, 17.23], [-0.0, 1.72, 17.64], [1.18, 3.54, 18.26], [0.0, 5.35, 18.89], [-1.43, 1.17, 19.29], [-2.85, 3.11, 20.13], [-1.18, 4.92, 20.76], [-0.02, 0.84, 21.39], [4.28, 8.7, 22.22], [0.01, 4.45, 22.6], [6.84, 6.26, 23.22], [-2.81, 2.26, 23.86], [-1.44, 4.0, 24.23], [2.75, 5.8, 25.08], [4.49, 7.71, 25.66], [0.54, 4.35, 26.16], [-6.33, 5.38, 48.7], [4.54, 6.47, 48.0], [0.19, 6.5, 47.91], [-1.78, 5.18, 48.56], [0.15, 2.53, 46.4], [2.37, 9.85, 46.46], [-1.9, 3.97, 46.4], [4.61, 8.41, 46.26], [-1.97, 5.45, 44.37], [0.28, 0.99, 44.26], [4.53, 6.9, 44.27], [-6.07, 5.41, 44.23], [4.48, 8.4, 42.3], [-1.86, 3.95, 42.22], [2.42, 9.84, 42.22], [0.37, 2.51, 42.14], [-6.19, 5.46, 40.24], [-3.96, 6.89, 40.16], [0.31, 1.03, 40.15], [-1.74, 5.45, 40.08], [0.26, 2.53, 38.17], [2.49, 9.83, 38.1], [-1.8, 3.97, 38.09], [4.71, 8.39, 38.02], [-1.85, 5.46, 36.11], [0.38, 1.01, 36.04], [-3.91, 6.91, 36.03], [-5.96, 5.45, 35.95], [4.61, 8.4, 34.05], [-1.72, 3.95, 33.97], [2.55, 9.84, 33.97], [0.5, 2.51, 33.89], [-6.05, 5.45, 31.99], [4.69, 6.85, 31.94], [0.47, 1.02, 31.92], [-1.63, 5.46, 31.84], [0.38, 2.51, 29.94], [2.63, 9.77, 29.89], [-1.72, 3.86, 29.94], [4.81, 8.32, 29.79], [-1.75, 5.11, 27.84], [0.25, 6.85, 27.86], [4.82, 6.83, 27.82], [-5.68, 5.48, 27.85], [2.24, 5.38, 48.7], [-4.02, 6.47, 48.0], [0.19, 0.62, 47.91], [6.78, 5.18, 48.56], [0.15, 8.41, 46.4], [2.37, 3.97, 46.46], [-1.9, 9.85, 46.4], [-3.95, 8.41, 46.26], [6.6, 5.45, 44.37], [0.28, 6.87, 44.26], [-4.03, 6.9, 44.27], [2.49, 5.41, 44.23], [-4.09, 8.4, 42.3], [-1.86, 9.83, 42.22], [2.42, 3.97, 42.22], [0.37, 8.39, 42.14], [2.37, 5.46, 40.24], [4.6, 6.89, 40.16], [0.31, 6.91, 40.15], [6.82, 5.45, 40.08], [0.26, 8.4, 38.17], [2.49, 3.95, 38.1], [-1.8, 9.84, 38.09], [-3.85, 8.39, 38.02], [6.71, 5.46, 36.11], [0.38, 6.89, 36.04], [4.66, 6.91, 36.03], [2.61, 5.45, 35.95], [-3.95, 8.4, 34.05], [-1.72, 9.83, 33.97], [2.55, 3.97, 33.97], [0.5, 8.39, 33.89], [2.47, 5.43, 31.96], [-3.85, 6.93, 31.9], [0.43, 6.91, 31.89], [6.95, 5.49, 31.85], [0.34, 8.45, 29.91], [2.54, 4.01, 29.75], [-1.61, 9.96, 29.82], [-3.69, 8.54, 29.76], [6.87, 5.45, 27.73], [0.65, 0.92, 27.9], [-3.62, 6.58, 28.36], [2.58, 5.59, 27.67]], "relaxed_positions_A": [[1.36, 6.23, 7.3], [0.36, 7.85, 8.31], [1.23, 9.85, 8.1], [-0.02, 11.55, 8.85], [-1.54, 7.48, 9.37], [2.72, 9.46, 10.11], [-4.02, 5.25, 10.78], [0.01, 7.07, 11.36], [1.43, 9.01, 12.24], [0.0, 10.71, 12.65], [-1.68, 6.64, 13.27], [2.85, 8.46, 13.9], [-4.28, 4.28, 14.3], [0.0, 6.21, 15.14], [1.68, 8.03, 15.77], [0.0, 9.85, 16.39], [-1.43, 5.91, 17.23], [2.85, 7.6, 17.64], [-4.53, 3.54, 18.26], [-5.71, 5.35, 18.89], [1.43, 7.05, 19.29], [0.0, 8.99, 20.13], [-6.88, 4.92, 20.76], [2.89, 6.77, 21.34], [-1.47, 8.59, 22.19], [-5.74, 4.48, 22.65], [1.2, 6.27, 23.19], [-0.01, 8.07, 23.83], [1.32, 9.84, 24.25], [-2.95, 5.76, 25.48], [-1.04, 7.62, 25.75], [-5.31, 3.92, 25.96], [-4.35, 6.23, 7.3], [-5.34, 7.85, 8.31], [4.09, 3.97, 8.1], [2.83, 5.67, 8.85], [1.32, 1.6, 9.37], [-2.99, 9.46, 10.11], [7.4, 5.25, 10.78], [-5.7, 7.07, 11.36], [4.28, 3.14, 12.24], [2.85, 4.83, 12.65], [-7.39, 6.64, 13.27], [-2.85, 8.46, 13.9], [-1.43, 10.15, 14.3], [-5.71, 6.21, 15.14], [-4.03, 8.03, 15.77], [2.85, 3.97, 16.39], [-7.13, 5.91, 17.23], [-2.85, 7.6, 17.64], [-1.68, 9.42, 18.26], [5.71, 5.35, 18.89], [-4.28, 7.05, 19.29], [2.85, 3.11, 20.13], [4.53, 4.92, 20.76], [-3.0, 6.64, 21.48], [1.46, 2.76, 22.2], [5.66, 4.4, 22.63], [-4.56, 6.23, 23.5], [2.72, 2.17, 23.99], [4.27, 3.83, 24.32], [8.25, 5.73, 25.29], [1.21, 1.99, 25.63], [-2.4, 9.69, 25.99], [7.07, 6.23, 7.3], [-2.49, 1.97, 8.31], [-1.62, 3.97, 8.1], [-2.88, 5.67, 8.85], [4.17, 7.48, 9.37], [-0.14, 3.59, 10.11], [1.69, 5.25, 10.78], [5.71, 7.07, 11.36], [-1.43, 3.14, 12.24], [-2.85, 4.83, 12.65], [4.03, 6.64, 13.27], [0.0, 2.58, 13.9], [1.43, 4.28, 14.3], [5.71, 6.21, 15.14], [-1.18, 2.15, 15.77], [-2.85, 3.97, 16.39], [4.28, 5.91, 17.23], [0.0, 1.72, 17.64], [1.18, 3.54, 18.26], [0.0, 5.35, 18.89], [-1.43, 1.17, 19.29], [-2.85, 3.11, 20.13], [-1.18, 4.92, 20.76], [-0.03, 0.84, 21.4], [4.28, 8.69, 22.23], [0.01, 4.44, 22.6], [6.84, 6.24, 23.24], [-2.82, 2.24, 23.86], [-1.45, 3.98, 24.23], [2.75, 5.79, 25.07], [4.47, 7.71, 25.67], [0.52, 4.36, 26.13], [-6.31, 5.4, 48.71], [4.55, 6.49, 48.0], [0.21, 6.51, 47.92], [-1.77, 5.19, 48.57], [0.16, 2.54, 46.41], [2.39, 9.86, 46.47], [-1.88, 3.99, 46.4], [4.62, 8.42, 46.27], [-1.95, 5.46, 44.38], [0.29, 1.0, 44.27], [4.55, 6.91, 44.27], [-6.05, 5.42, 44.24], [4.49, 8.41, 42.31], [-1.84, 3.96, 42.23], [2.43, 9.86, 42.22], [0.38, 2.52, 42.15], [-6.18, 5.48, 40.24], [-3.95, 6.9, 40.17], [0.33, 1.04, 40.16], [-1.72, 5.46, 40.08], [0.28, 2.54, 38.18], [2.51, 9.84, 38.11], [-1.78, 3.98, 38.1], [4.73, 8.4, 38.02], [-1.83, 5.48, 36.12], [0.4, 1.02, 36.04], [-3.89, 6.92, 36.03], [-5.94, 5.46, 35.96], [4.62, 8.41, 34.06], [-1.71, 3.96, 33.98], [2.56, 9.86, 33.97], [0.51, 2.52, 33.9], [-6.05, 5.46, 32.0], [4.7, 6.86, 31.95], [0.47, 1.02, 31.93], [-1.62, 5.48, 31.85], [0.38, 2.51, 29.96], [2.64, 9.77, 29.89], [-1.71, 3.88, 29.95], [4.83, 8.33, 29.8], [-1.73, 5.07, 27.83], [0.26, 6.84, 27.88], [4.81, 6.83, 27.83], [-5.67, 5.48, 27.85], [2.25, 5.4, 48.71], [-4.01, 6.49, 48.0], [0.21, 0.63, 47.92], [6.79, 5.19, 48.57], [0.16, 8.42, 46.41], [2.39, 3.98, 46.47], [-1.88, 9.86, 46.4], [-3.94, 8.42, 46.27], [6.61, 5.46, 44.38], [0.29, 6.88, 44.27], [-4.01, 6.91, 44.27], [2.51, 5.42, 44.24], [-4.07, 8.41, 42.31], [-1.84, 9.84, 42.23], [2.43, 3.98, 42.22], [0.38, 8.4, 42.15], [2.38, 5.48, 40.24], [4.61, 6.9, 40.17], [0.33, 6.92, 40.16], [6.84, 5.46, 40.08], [0.28, 8.41, 38.18], [2.51, 3.96, 38.11], [-1.78, 9.86, 38.1], [-3.83, 8.4, 38.02], [6.73, 5.48, 36.12], [0.4, 6.9, 36.04], [4.67, 6.92, 36.03], [2.62, 5.46, 35.96], [-3.94, 8.41, 34.06], [-1.71, 9.84, 33.98], [2.56, 3.98, 33.97], [0.51, 8.4, 33.9], [2.48, 5.44, 31.97], [-3.84, 6.94, 31.89], [0.44, 6.92, 31.9], [6.96, 5.5, 31.86], [0.35, 8.45, 29.92], [2.54, 4.01, 29.74], [-1.61, 9.97, 29.83], [-3.68, 8.54, 29.75], [6.87, 5.46, 27.76], [0.66, 0.92, 27.92], [-3.58, 6.57, 28.36], [2.6, 5.59, 27.67]], "largest_force_eV_per_A": 0.028}, "run_times": ["structure search with the learned potential PET-MAD and D3 (184 atoms): 528 s on 16 vCPUs (AMD EPYC).", "r²SCAN+rVV10 potentials and edges of a bulk crystal in our DFT code, 2 runs (4 to 8 atoms): 5 to 6 s each on 16 vCPUs (AMD EPYC).", "HSE06 band edges of a bulk crystal in our DFT code, 2 runs (4 to 8 atoms): 7 to 9 s each on 16 vCPUs (AMD EPYC).", "r²SCAN+rVV10 relaxation of a slab in our DFT code, 5 runs (88 to 184 atoms): 65 to 253 s each on 16 vCPUs (AMD EPYC, Intel Xeon).", "r²SCAN+rVV10 single point of a slab in our DFT code, 5 runs (88 to 184 atoms): 24 to 210 s each on 16 vCPUs (AMD EPYC, Intel Xeon)."]}